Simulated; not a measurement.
{"step": "cyclo[BBB]* → BBB*", "face": "Ru(0001)", "method": "r²SCAN+rVV10 single points in two plane-wave PAW programs, our DFT code and VASP 6.6.1 (at 600 eV, mostly on its GW or hard potentials, with real-space projectors and from a rough start in RPBE), on a saddle and the minima on its two sides, as rev-vdW-DF2 made them from a learned potential's path. They share the slab of 64 atoms, the k-mesh and the smearing. Both values are without spin, so that they can be compared. rev-vdW-DF2 found no moment at the saddle, though r²SCAN may have a lower, magnetic state. The minima needn't be the lowest states of the reactants and products, and a star marks what is adsorbed. This tests the programs, and says nothing of the functional's own error.", "bonded": {"before": "B to 3 Ru (×3)", "top": "B to 2 Ru; B to 3 Ru (×2)", "after": "B to 3 Ru (×3)"}, "top_above_the_minimum_before_it_eV": {"our DFT code": 0.134, "VASP": 0.13, "difference": "0.004 eV, 3.0% of their mean size"}, "top_above_the_minimum_after_it_eV": {"our DFT code": 0.668, "VASP": 0.67, "difference": "0.002 eV, 0.3% of their mean size"}, "run_times": ["r²SCAN+rVV10 single point on a slab in our DFT code, with a search for lower electronic states, 3 runs (67 atoms): 102 to 153 s each on 16 vCPUs (AMD EPYC, Intel Xeon)."]}